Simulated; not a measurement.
{"series": "Adsorption of C4F8 on the bare nonpolar faces of hexagonal semiconductors", "what_changes": "the compound", "about": "These values are gathered from the members' own records, and the series may have further members that aren't given here. A pair of members is compared in the methods that have both. The methods disagree on it if two put it in opposite orders, each by more than any stated margin, and it's otherwise too close to tell if one is within that margin. Signs are counted likewise. A percentage is null where the mean size is within the margin. Agreement between methods doesn't show that they're right.", "quantities": [{"quantity": "adsorption energy, in eV", "methods_and_checks": ["Plane-wave PAW DFT, with one adsorbate in a periodic slab's cell. A learned potential proposed the poses, r²SCAN+rVV10 relaxed the best, and the other functionals took its lowest structure, which they relaxed again on metals and left as it was elsewhere, so another form may be lower in them. Each value is for the lowest structure found in which the adsorbate stays whole, counted from the clean slab and the free adsorbate, and is negative for binding. A member that reacted in every start, or in effect in its lowest structure, is missing. Reactions weren't searched for and no barrier was calculated, so a member with no remark on a lower product may be only metastable too. Members can also differ in their cell, as each one's coverage shows, and unlike surfaces in their slab's thickness and in how fully they're ended."], "members": [{"member": "bare AlN(10-10)", "note": "1.1 per nm²; F bonded to the surface's Al at 2.15 Å; its class is unchecked against measurements", "r²SCAN+rVV10": -0.62, "rev-vdW-DF2": -0.44, "RPBE-D3": -0.33, "HSE06-D3": -0.52, "ωB97M-V": -0.65}, {"member": "bare GaN(10-10)", "note": "1.0 per nm²; no bond to the surface; its class is unchecked against measurements", "r²SCAN+rVV10": -0.55, "rev-vdW-DF2": -0.38, "RPBE-D3": -0.33, "HSE06-D3": -0.45, "ωB97M-V": -0.58}, {"member": "bare wurtzite ZnO(10-10)", "note": "0.7 per nm²; no bond to the surface; its class is unchecked against measurements", "r²SCAN+rVV10": -0.59, "rev-vdW-DF2": -0.38, "RPBE-D3": -0.34, "HSE06-D3": -0.44, "ωB97M-V": -0.58}], "agreement": {"margin": 0.05, "all methods": {"on_each_member's_sign": {"agree": 3, "disagree": 0}, "on_each_pair's_order": {"agree": 0, "disagree": 0, "too_close_to_tell": 3}}, "rev-vdW-DF2 against r²SCAN+rVV10": {"on_each_member's_sign": {"agree": 3, "disagree": 0}, "on_each_pair's_order": {"agree": 1, "disagree": 0, "too_close_to_tell": 2}, "mean_difference": 0.187, "mean_absolute_difference_as_percent_of_the_mean_size": 31.8, "mean_absolute_difference_in_changes_between_members_as_percent_of_their_mean_size": null}, "RPBE-D3 against r²SCAN+rVV10": {"on_each_member's_sign": {"agree": 3, "disagree": 0}, "on_each_pair's_order": {"agree": 0, "disagree": 0, "too_close_to_tell": 3}, "mean_difference": 0.253, "mean_absolute_difference_as_percent_of_the_mean_size": 43.2, "mean_absolute_difference_in_changes_between_members_as_percent_of_their_mean_size": null}, "HSE06-D3 against r²SCAN+rVV10": {"on_each_member's_sign": {"agree": 3, "disagree": 0}, "on_each_pair's_order": {"agree": 1, "disagree": 0, "too_close_to_tell": 2}, "mean_difference": 0.117, "mean_absolute_difference_as_percent_of_the_mean_size": 19.9, "mean_absolute_difference_in_changes_between_members_as_percent_of_their_mean_size": null}, "ωB97M-V against r²SCAN+rVV10": {"on_each_member's_sign": {"agree": 3, "disagree": 0}, "on_each_pair's_order": {"agree": 1, "disagree": 0, "too_close_to_tell": 2}, "mean_difference": -0.0167, "mean_absolute_difference_as_percent_of_the_mean_size": 4.0, "mean_absolute_difference_in_changes_between_members_as_percent_of_their_mean_size": null}}}]}